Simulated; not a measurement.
{"property": "binding of a point defect to a dislocation", "host": "Ta", "host_structure": "bcc", "dislocation": "1/2⟨111⟩ 71° mixed dislocation", "burgers_vector": "1/2⟨111⟩, 2.84 Å long", "line": "⟨111⟩", "glide_plane": "{110}", "defect": "Mn in place of Ta", "series": ["Substitutes for Ta, and its vacancy, at the 1/2⟨111⟩ 71° mixed dislocation in Ta, by defect", "Mn in place of Ta at the dislocations of Ta, by dislocation", "Substitutional Mn at the 1/2⟨111⟩ 71° mixed dislocation in bcc elements, by host"], "definition": "The defect's energy in the perfect crystal less that at its best place found at the core, each over the same cell without it, so that a positive value means attraction. The defect is defined by the atoms added and removed, and may take any shape.", "cell": "A periodic cell of 414 atoms, 8.5 Å long along the line, has two straight dislocations of opposite sign. Each lies 19 Å from the nearest other, and the cell was strained to cancel its mean normal stresses across the line, which leaves shear stresses of up to 0.2 GPa. One dislocation takes the defect.", "method": "Plane-wave PAW DFT in our DFT code, at 0 K, with no vibrations or spin–orbit coupling. Every run has a cutoff of 330 eV (the middle of its fade, and below the program's default for many elements), with our DFT code's larger frozen core for Ta, and Gaussian smearing of 0.25 eV. PBEsol relaxed the structures, at its own lattice. The values in r²SCAN and RPBE are single points on those, scaled to each one's own volume. Each supercell's energy follows our DFT code's search for lower electronic states, magnetic ones included. The reference is a perfect supercell of 216 atoms with the same length along the line. Forces are under 0.02 eV/Å, with the atoms over 11 Å across the line from the defect held, on a 1×1×2 k-mesh that is shifted by a quarter step. Half-shifted meshes of 2×2×7 and 3×3×7 in the two cells, run from the same moments with no new search, change PBEsol's binding by -0.01 eV, which is added to each method's value. They also decide between places within 0.08 eV.", "search": "At the core the learned potential PET-OMat made 33 relaxations, from unlike sites and from random leaps. DFT relaxed 5 structures: the lowest of those and some sites picked for their strain or bonding. The perfect crystal was searched likewise, with 1 in DFT.", "known_errors": "This kind of calculation narrowly missed its check against measurements. r²SCAN gave 9 of 13 bindings within a factor of 1.5 (median error 18%), while H in Al, N in Fe, O in Ta and Ag in Al were 36 to 70% too weak. Differences between like cases had 13 of 16 signs right, but a median error of 53%, where 50% was allowed. That covers only the hosts Al, Fe, Ni, Cu, Ag, Ta and W. In a test with embedded-atom potentials, this cell bound a vacancy 14% more strongly in W and 15% more strongly in Fe than a cell over twice as wide. In 5 DFT repeats, a line at least half as long again changed the binding by 0.015 eV (3%) on average. In 11 random cases, a search twice as wide and from another seed changed none by over 0.03 eV (3%). On nine bindings in Al, Cu, Mo and W, eight of them in smaller cells, r²SCAN in VASP differed by 0.012 eV (2%) on average, and by at most 0.035 eV (9%). On 27 in Al, Nb and Ta it differed by 0.029 eV (4%) on average, and most for Fe, whose moments differed too: by 0.12 eV (14%) in Ta, and by 0.23 eV in Nb, where our DFT code found no binding. In 58 tests of r²SCAN, PBEsol and RPBE on small cells, these settings gave forces within 0.5% of those at 600 eV with the default cores.", "binding_energy_eV": {"PBEsol": 0.82, "r²SCAN": 0.82, "RPBE": 0.76}, "agreement": "All find attraction. They span 0.06 eV, or 7% of their mean size.", "by_place": {"about": "PBEsol's binding at each unlike place that it relaxed, on the relaxations' mesh, plus the finer meshes' change of the best place's binding. So the other rows can be 0.1 eV off.", "columns": ["x from the core's middle (Å)", "y", "the clean site's volume (% over the crystal's)", "nearest atoms", "binding (eV)"], "rows": [[-1.2, -0.8, -4.4, "8 Ta at 2.40–2.99 Å", 0.82], [1.3, -0.8, -4.3, "8 Ta at 2.41–2.99 Å", 0.83], [-3.8, -0.6, -1.4, "7 Ta at 2.44–2.83 Å", 0.47], [-2.6, -12.3, -0.2, "14 Ta at 2.71–3.30 Å", 0.04, "between the dislocations"], [-1.7, 2.0, 9.8, "9 Ta at 2.55–3.15 Å", -0.64]]}, "structures_in_PBEsol": {"about": "Of the main states. Atoms are given in Å from the guest, with z along the line, and at the core y normal to {110}. The crystal's nearest neighbours are 2.84 Å apart. A Löwdin charge depends on its basis, and suits only a comparison of the two places.", "clean_core": {"atoms_unlike_the_crystal's_by_common_neighbour_analysis_in_2.84_ang_of_line": {"other": 4}}, "at_the_core": {"ang_from_the_core's_middle": 1.5, "side": "the extra half-plane's (compressed)", "clean_site's_Voronoi_volume_percent_over_the_crystal's": -4.4, "nearest_atoms": "8 Ta at 2.40–2.99 Å", "ang_off_its_site": 0.22, "host_atoms_that_moved_over_0.3_bonds": 0, "Lowdin_charge_e": 0.33, "moment_added_to_the_cell_muB": 0.0, "atoms": ["Mn 0.00 0.00 0.00", "Ta -2.22 0.40 -0.83", "Ta 2.22 0.28 0.89", "Ta -1.26 -2.07 0.97", "Ta 1.22 -2.14 -0.93", "Ta 0.02 0.13 2.77", "Ta 0.04 0.14 -2.81", "Ta -0.24 2.53 1.24", "Ta -0.14 2.58 -1.50", "Ta 2.40 0.26 -1.86", "Ta -2.38 0.40 1.95", "Ta -1.31 -2.15 -1.85", "Ta 1.27 -2.22 1.89", "Ta 2.89 2.72 -0.34", "Ta -3.16 2.81 0.28", "Ta -3.80 -1.93 0.08"]}, "in_the_perfect_crystal": {"nearest_atoms": "14 Ta at 2.74–3.30 Å", "ang_off_its_site": 0.0, "host_atoms_that_moved_over_0.3_bonds": 0, "Lowdin_charge_e": 0.34, "moment_added_to_the_cell_muB": 0.0, "atoms": ["Mn 0.00 0.00 0.00", "Ta -1.29 -2.23 0.92", "Ta 1.29 2.24 -0.92", "Ta 1.29 -2.24 -0.92", "Ta -1.29 2.24 0.92", "Ta -2.58 0.00 -0.92", "Ta 2.58 0.00 0.92", "Ta 0.00 0.00 2.77", "Ta 0.00 0.00 -2.77", "Ta -1.34 -2.32 -1.91", "Ta 1.34 2.33 1.91", "Ta 1.34 -2.32 1.91", "Ta -2.69 0.00 1.91", "Ta -1.34 2.33 -1.91", "Ta 2.69 0.00 -1.91"]}}, "run_times": ["PBEsol relaxation of the host alone in the dipole's cell, with a search for lower electronic states, in our DFT code (414 atoms): 94 s on one H200.", "a search of a defect's sites and shapes, with the learned potential PET-OMat, 2 runs (216 to 414 atoms): 53 to 68 s each on 16 vCPUs (AMD EPYC, Intel Xeon).", "PBEsol relaxation of the defect in the dipole's cell, with a search for lower electronic states, in our DFT code (414 atoms): 84 s on one H100.", "PBEsol relaxation of the defect in the dipole's cell, with a search for lower electronic states, in our DFT code, 4 runs (414 atoms): 75 to 106 s each on one H200.", "PBEsol single point of the host alone in the dipole's cell, on a finer mesh, in our DFT code (414 atoms): 33 s on one H200.", "PBEsol single point of the defect in the dipole's cell, on a finer mesh, in our DFT code (414 atoms): 31 s on one H200.", "PBEsol single point of the defect in the dipole's cell, on a finer mesh, in our DFT code (414 atoms): 32 s on one H100.", "r²SCAN single point of the defect in the dipole's cell, with a search for lower electronic states, in our DFT code (414 atoms): 87 s on one H200.", "r²SCAN single point of the host alone in the dipole's cell, with a search for lower electronic states, in our DFT code (414 atoms): 128 s on one H100.", "RPBE single point of the defect in the dipole's cell, with a search for lower electronic states, in our DFT code (414 atoms): 66 s on one H100.", "RPBE single point of the host alone in the dipole's cell, with a search for lower electronic states, in our DFT code (414 atoms): 69 s on one H200.", "PBEsol relaxation of the host alone in the perfect supercell, with a search for lower electronic states, in our DFT code (216 atoms): 680 s on 16 vCPUs (AMD EPYC).", "PBEsol relaxation of the defect in the perfect supercell, with a search for lower electronic states, in our DFT code (216 atoms): 735 s on 16 vCPUs (AMD EPYC).", "PBEsol single point of the host alone in the perfect supercell, on a finer mesh, in our DFT code (216 atoms): 20 s on one H200.", "PBEsol single point of the defect in the perfect supercell, on a finer mesh, in our DFT code (216 atoms): 22 s on one H100.", "r²SCAN single point of the defect in the perfect supercell, with a search for lower electronic states, in our DFT code (216 atoms): 3,313 s on 16 vCPUs (AMD EPYC).", "r²SCAN single point of the host alone in the perfect supercell, with a search for lower electronic states, in our DFT code (216 atoms): 1,587 s on 16 vCPUs (AMD EPYC).", "RPBE single point of the defect in the perfect supercell, with a search for lower electronic states, in our DFT code (216 atoms): 552 s on 16 vCPUs (AMD EPYC).", "RPBE single point of the host alone in the perfect supercell, with a search for lower electronic states, in our DFT code (216 atoms): 688 s on 16 vCPUs (AMD EPYC)."]}